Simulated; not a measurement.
{"series": "Ordered monolayers: R–COOH → RCOO* + ½ H₂; bare Ta(110); 3.72 molecules per nm²", "what_changes": "the tail", "about": "These values are gathered from the members' own records, and the series may have further members that aren't given here. A pair of members is compared in the methods that have both. The methods disagree on it if two put it in opposite orders, each by more than any stated margin, and it's otherwise too close to tell if one is within that margin. Signs are counted likewise. A percentage is null where the mean size is within the margin. Agreement between methods doesn't show that they're right.", "quantities": [{"quantity": "the energy of the equation, per molecule, in eV", "methods_and_checks": ["Plane-wave PAW DFT in VASP 6.6.1, at 0 K with no vibrations. rev-vdW-DF2 relaxed the structures, and r²SCAN+rVV10, optB88-vdW and BEEF-vdW are single points on those. These calculations missed our marks against measured monolayers, as their changes of work function are off by 69 to 87%, mostly too negative, and their energies are unchecked. A second, harder search of 55 random layers found a packing over 0.1 eV lower for 3 of them, by up to 0.3 eV (16%). It moved their changes of work function, which depend strongly on the packing, by about 0.14 eV (12%) on average, and by up to 1.6 eV."], "members": [{"member": "R = ethyl", "note": "A carboxylate has bent over, and binds through its carbon too, with two single C–O bonds. Its dipole is unlike the upright form's.", "rev-vdW-DF2": -3.58, "r²SCAN+rVV10": -3.97, "optB88-vdW": -3.65, "BEEF-vdW": -3.03}, {"member": "R = butyl", "note": "A carboxylate has bent over, and binds through its carbon too, with two single C–O bonds. Its dipole is unlike the upright form's.", "rev-vdW-DF2": -3.73, "r²SCAN+rVV10": -4.11, "optB88-vdW": -3.86, "BEEF-vdW": -3.17}, {"member": "R = 1H,1H,2H,2H-perfluorohexyl", "note": "A carboxylate has bent over, and binds through its carbon too, with two single C–O bonds. Its dipole is unlike the upright form's.", "rev-vdW-DF2": -3.87, "r²SCAN+rVV10": -4.34, "optB88-vdW": -4.14, "BEEF-vdW": -3.5}, {"member": "R = pentafluorophenyl", "note": "A carboxylate has bent over, and binds through its carbon too, with two single C–O bonds. Its dipole is unlike the upright form's.", "rev-vdW-DF2": -3.79, "r²SCAN+rVV10": -4.25, "optB88-vdW": -4.01, "BEEF-vdW": -3.28}, {"member": "R = phenyl", "note": "A carboxylate has bent over, and binds through its carbon too, with two single C–O bonds. Its dipole is unlike the upright form's.", "rev-vdW-DF2": -3.68, "r²SCAN+rVV10": -4.1, "optB88-vdW": -3.81, "BEEF-vdW": -3.09}, {"member": "R = benzyl", "note": "A carboxylate has bent over, and binds through its carbon too, with two single C–O bonds. Its dipole is unlike the upright form's.", "rev-vdW-DF2": -3.87, "r²SCAN+rVV10": -4.3, "optB88-vdW": -4.03, "BEEF-vdW": -3.29}, {"member": "R = octyl", "note": "A carboxylate has bent over, and binds through its carbon too, with two single C–O bonds. Its dipole is unlike the upright form's.", "rev-vdW-DF2": -4.09, "r²SCAN+rVV10": -4.48, "optB88-vdW": -4.36, "BEEF-vdW": -3.44}, {"member": "R = 11-aminoundecyl", "note": "A carboxylate has bent over, and binds through its carbon too, with two single C–O bonds. Its dipole is unlike the upright form's.", "rev-vdW-DF2": -4.44, "r²SCAN+rVV10": -4.85, "optB88-vdW": -4.85, "BEEF-vdW": -3.71}, {"member": "R = 11-hydroxyundecyl", "note": "A carboxylate has bent over, and binds through its carbon too, with two single C–O bonds. Its dipole is unlike the upright form's.", "rev-vdW-DF2": -4.43, "r²SCAN+rVV10": -4.85, "optB88-vdW": -4.83, "BEEF-vdW": -3.7}, {"member": "R = undec-10-enyl", "note": "A carboxylate has bent over, and binds through its carbon too, with two single C–O bonds. Its dipole is unlike the upright form's.", "rev-vdW-DF2": -4.3, "r²SCAN+rVV10": -4.71, "optB88-vdW": -4.67, "BEEF-vdW": -3.59}, {"member": "R = undecyl", "note": "A carboxylate has bent over, and binds through its carbon too, with two single C–O bonds. Its dipole is unlike the upright form's.", "rev-vdW-DF2": -4.35, "r²SCAN+rVV10": -4.74, "optB88-vdW": -4.72, "BEEF-vdW": -3.63}, {"member": "R = 12,12,12-trifluorododecyl", "note": "A carboxylate has bent over, and binds through its carbon too, with two single C–O bonds. Its dipole is unlike the upright form's.", "rev-vdW-DF2": -4.48, "r²SCAN+rVV10": -4.9, "optB88-vdW": -4.92, "BEEF-vdW": -3.8}, {"member": "R = biphenyl-4-yl", "note": "A carboxylate has bent over, and binds through its carbon too, with two single C–O bonds. Its dipole is unlike the upright form's.", "rev-vdW-DF2": -4.01, "r²SCAN+rVV10": -4.43, "optB88-vdW": -4.26, "BEEF-vdW": -3.39}, {"member": "R = dodecyl", "note": "A carboxylate has bent over, and binds through its carbon too, with two single C–O bonds. Its dipole is unlike the upright form's.", "rev-vdW-DF2": -4.43, "r²SCAN+rVV10": -4.83, "optB88-vdW": -4.84, "BEEF-vdW": -3.71}, {"member": "R = octadecyl", "note": "A carboxylate has bent over, and binds through its carbon too, with two single C–O bonds. Its dipole is unlike the upright form's.", "rev-vdW-DF2": -4.99, "r²SCAN+rVV10": -5.4, "optB88-vdW": -5.62, "BEEF-vdW": -4.14}], "agreement": {"margin": 0.1, "all methods": {"on_each_member's_sign": {"agree": 15, "disagree": 0}, "on_each_pair's_order": {"agree": 84, "disagree": 1, "too_close_to_tell": 20}}, "r²SCAN+rVV10 against rev-vdW-DF2": {"on_each_member's_sign": {"agree": 15, "disagree": 0}, "on_each_pair's_order": {"agree": 87, "disagree": 0, "too_close_to_tell": 18}, "mean_difference": -0.415, "mean_absolute_difference_as_percent_of_the_mean_size": 10.0, "mean_absolute_difference_in_changes_between_members_as_percent_of_their_mean_size": 6.2}, "optB88-vdW against rev-vdW-DF2": {"on_each_member's_sign": {"agree": 15, "disagree": 0}, "on_each_pair's_order": {"agree": 88, "disagree": 0, "too_close_to_tell": 17}, "mean_difference": -0.302, "mean_absolute_difference_as_percent_of_the_mean_size": 7.3, "mean_absolute_difference_in_changes_between_members_as_percent_of_their_mean_size": 38.2}, "BEEF-vdW against rev-vdW-DF2": {"on_each_member's_sign": {"agree": 15, "disagree": 0}, "on_each_pair's_order": {"agree": 84, "disagree": 1, "too_close_to_tell": 20}, "mean_difference": 0.638, "mean_absolute_difference_as_percent_of_the_mean_size": 15.4, "mean_absolute_difference_in_changes_between_members_as_percent_of_their_mean_size": 29.3}}}, {"quantity": "the change of work function, in eV", "methods_and_checks": ["Plane-wave PAW DFT in VASP 6.6.1, at 0 K with no vibrations. rev-vdW-DF2 relaxed the structures, and r²SCAN+rVV10, optB88-vdW and BEEF-vdW are single points on those. These calculations missed our marks against measured monolayers, as their changes of work function are off by 69 to 87%, mostly too negative, and their energies are unchecked. A second, harder search of 55 random layers found a packing over 0.1 eV lower for 3 of them, by up to 0.3 eV (16%). It moved their changes of work function, which depend strongly on the packing, by about 0.14 eV (12%) on average, and by up to 1.6 eV."], "members": [{"member": "R = ethyl", "note": "A carboxylate has bent over, and binds through its carbon too, with two single C–O bonds. Its dipole is unlike the upright form's.", "rev-vdW-DF2": -1.37, "r²SCAN+rVV10": -1.55, "optB88-vdW": -1.32, "BEEF-vdW": -1.27}, {"member": "R = butyl", "note": "A carboxylate has bent over, and binds through its carbon too, with two single C–O bonds. Its dipole is unlike the upright form's.", "rev-vdW-DF2": -1.35, "r²SCAN+rVV10": -1.52, "optB88-vdW": -1.3, "BEEF-vdW": -1.26}, {"member": "R = 1H,1H,2H,2H-perfluorohexyl", "note": "A carboxylate has bent over, and binds through its carbon too, with two single C–O bonds. Its dipole is unlike the upright form's.", "rev-vdW-DF2": 0.62, "r²SCAN+rVV10": 0.48, "optB88-vdW": 0.69, "BEEF-vdW": 0.74}, {"member": "R = pentafluorophenyl", "note": "A carboxylate has bent over, and binds through its carbon too, with two single C–O bonds. Its dipole is unlike the upright form's.", "rev-vdW-DF2": 0.09, "r²SCAN+rVV10": -0.09, "optB88-vdW": 0.17, "BEEF-vdW": 0.22}, {"member": "R = phenyl", "note": "A carboxylate has bent over, and binds through its carbon too, with two single C–O bonds. Its dipole is unlike the upright form's.", "rev-vdW-DF2": -1.29, "r²SCAN+rVV10": -1.44, "optB88-vdW": -1.23, "BEEF-vdW": -1.19}, {"member": "R = benzyl", "note": "A carboxylate has bent over, and binds through its carbon too, with two single C–O bonds. Its dipole is unlike the upright form's.", "rev-vdW-DF2": -1.13, "r²SCAN+rVV10": -1.27, "optB88-vdW": -1.07, "BEEF-vdW": -1.03}, {"member": "R = octyl", "note": "A carboxylate has bent over, and binds through its carbon too, with two single C–O bonds. Its dipole is unlike the upright form's.", "rev-vdW-DF2": -1.32, "r²SCAN+rVV10": -1.49, "optB88-vdW": -1.27, "BEEF-vdW": -1.24}, {"member": "R = 11-aminoundecyl", "note": "A carboxylate has bent over, and binds through its carbon too, with two single C–O bonds. Its dipole is unlike the upright form's.", "rev-vdW-DF2": -1.33, "r²SCAN+rVV10": -1.51, "optB88-vdW": -1.28, "BEEF-vdW": -1.24}, {"member": "R = 11-hydroxyundecyl", "note": "A carboxylate has bent over, and binds through its carbon too, with two single C–O bonds. Its dipole is unlike the upright form's.", "rev-vdW-DF2": -1.08, "r²SCAN+rVV10": -1.24, "optB88-vdW": -1.01, "BEEF-vdW": -0.98}, {"member": "R = undec-10-enyl", "note": "A carboxylate has bent over, and binds through its carbon too, with two single C–O bonds. Its dipole is unlike the upright form's.", "rev-vdW-DF2": -1.12, "r²SCAN+rVV10": -1.28, "optB88-vdW": -1.06, "BEEF-vdW": -1.02}, {"member": "R = undecyl", "note": "A carboxylate has bent over, and binds through its carbon too, with two single C–O bonds. Its dipole is unlike the upright form's.", "rev-vdW-DF2": -1.27, "r²SCAN+rVV10": -1.45, "optB88-vdW": -1.22, "BEEF-vdW": -1.18}, {"member": "R = 12,12,12-trifluorododecyl", "note": "A carboxylate has bent over, and binds through its carbon too, with two single C–O bonds. Its dipole is unlike the upright form's.", "rev-vdW-DF2": -0.28, "r²SCAN+rVV10": -0.44, "optB88-vdW": -0.22, "BEEF-vdW": -0.18}, {"member": "R = biphenyl-4-yl", "note": "A carboxylate has bent over, and binds through its carbon too, with two single C–O bonds. Its dipole is unlike the upright form's.", "rev-vdW-DF2": -1.27, "r²SCAN+rVV10": -1.42, "optB88-vdW": -1.22, "BEEF-vdW": -1.17}, {"member": "R = dodecyl", "note": "A carboxylate has bent over, and binds through its carbon too, with two single C–O bonds. Its dipole is unlike the upright form's.", "rev-vdW-DF2": -1.35, "r²SCAN+rVV10": -1.52, "optB88-vdW": -1.29, "BEEF-vdW": -1.26}, {"member": "R = octadecyl", "note": "A carboxylate has bent over, and binds through its carbon too, with two single C–O bonds. Its dipole is unlike the upright form's.", "rev-vdW-DF2": -1.32, "r²SCAN+rVV10": -1.48, "optB88-vdW": -1.26, "BEEF-vdW": -1.23}], "agreement": {"margin": 0.3, "all methods": {"on_each_member's_sign": {"agree": 13, "disagree": 0, "too_close_to_tell": 2}, "on_each_pair's_order": {"agree": 39, "disagree": 0, "too_close_to_tell": 66}}, "r²SCAN+rVV10 against rev-vdW-DF2": {"on_each_member's_sign": {"agree": 13, "disagree": 0, "too_close_to_tell": 2}, "on_each_pair's_order": {"agree": 39, "disagree": 0, "too_close_to_tell": 66}, "mean_difference": -0.163, "mean_absolute_difference_as_percent_of_the_mean_size": 15.1, "mean_absolute_difference_in_changes_between_members_as_percent_of_their_mean_size": 2.8}, "optB88-vdW against rev-vdW-DF2": {"on_each_member's_sign": {"agree": 13, "disagree": 0, "too_close_to_tell": 2}, "on_each_pair's_order": {"agree": 39, "disagree": 0, "too_close_to_tell": 66}, "mean_difference": 0.0587, "mean_absolute_difference_as_percent_of_the_mean_size": 5.4, "mean_absolute_difference_in_changes_between_members_as_percent_of_their_mean_size": 1.7}, "BEEF-vdW against rev-vdW-DF2": {"on_each_member's_sign": {"agree": 13, "disagree": 0, "too_close_to_tell": 2}, "on_each_pair's_order": {"agree": 39, "disagree": 0, "too_close_to_tell": 66}, "mean_difference": 0.0987, "mean_absolute_difference_as_percent_of_the_mean_size": 9.1, "mean_absolute_difference_in_changes_between_members_as_percent_of_their_mean_size": 2.2}}}]}